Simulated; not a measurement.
{"series": "Pairs of F on a site of O with a defect on a site of Sc in bixbyite Sc2O3, at the charge -2", "what_changes": "the partner", "about": "These values are gathered from the members' own records, and the series may have further members that aren't given here. A pair of members is compared in the methods that have both. The methods disagree on it if two put it in opposite orders, each by more than any stated margin, and it's otherwise too close to tell if one is within that margin. Signs are counted likewise. A percentage is null where the mean size is within the margin. Agreement between methods doesn't show that they're right.", "quantities": [{"quantity": "the relaxation volume with the Fermi level tied to the valence band's edge, in Å³", "methods_and_checks": ["Plane-wave PAW DFT, from supercells' stresses, with each method on its own lattice. Against measurements, and as a share of their mean size, HSE06 missed the volumes of 12 dopants in Si, Ge, GaAs and diamond by 20% on average, the pressure shifts of 16 levels in Si, Ge, GaAs and InP by 19%, and the traceless dipoles of 6 defects in Si and diamond by 26%, with every clear sign right. Most of those levels' shifts are largely the band's own. No other host was checked, and so no oxide or nitride."], "members": [{"member": "Mg on a site of Sc", "note": "In the search this pair lay above its separated parts at every Fermi level, so it isn't bound, and would last only while they can't move.", "HSE06": 4.9, "DD-r²SCAN": 4.2, "r²SCAN": 4.2}, {"member": "a vacancy of Sc", "HSE06": 7.9, "DD-r²SCAN": 7.4, "r²SCAN": 7.1}], "agreement": {"margin": 0.7, "all methods": {"on_each_member's_sign": {"agree": 2, "disagree": 0}, "on_each_pair's_order": {"agree": 1, "disagree": 0}}, "DD-r²SCAN against HSE06": {"on_each_member's_sign": {"agree": 2, "disagree": 0}, "on_each_pair's_order": {"agree": 1, "disagree": 0}, "mean_difference": -0.6, "mean_absolute_difference_as_percent_of_the_mean_size": 9.4, "mean_absolute_difference_in_changes_between_members_as_percent_of_their_mean_size": 6.7}, "r²SCAN against HSE06": {"on_each_member's_sign": {"agree": 2, "disagree": 0}, "on_each_pair's_order": {"agree": 1, "disagree": 0}, "mean_difference": -0.75, "mean_absolute_difference_as_percent_of_the_mean_size": 11.7, "mean_absolute_difference_in_changes_between_members_as_percent_of_their_mean_size": 3.3}}}]}